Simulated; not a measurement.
{"formula": "Rb2PuTe3", "space_group": "C2/m", "property": "orbital make-up of the electronic states", "method": {"name": "r²SCAN+rVV10, with Löwdin's projections of the states", "program": "our DFT code", "known_error": "In our tests on 61 crystals, our DFT code and VASP agreed within 0.05 eV on a centre and 1 point on a share nine times in ten, but another choice of orbitals often changes a share by 10 to 60% of itself, and typically moves a centre by 0.1 eV, or by 0.3 for an early metal's d and 0.7 for a metal's p."}, "notes": ["Our DFT code projects the states on free atoms' orbitals, made orthogonal by Löwdin's method, and our own script averages over energy, so counts and shares are approximate.", "A shell's centre is the mean energy of the middle 80% of its filled states, over all its element's atoms, and its marks are the means around their 10% and 90% points. Its count includes its share of the bonds, so a formally empty shell has one too.", "Energies are from the valence-band top, and states are counted down to −12 eV, or −17 for Rb 4p, Pu 6d, Te 5s and Te 5p. A shell may have gaps between its marks, so its centre is a mean and needn't be a level. Weight in a distant band can pull a mark far out, and the centre too.", "In reality the 5f states of Pu are much changed by spin–orbit coupling and by correlation, which are left out, so their figures are only a rough guide.", "The shares of the highest filled and the lowest empty state are means over any states that are degenerate with them. Those within 0.3 eV can differ, since a flatter band nearby can outweigh that state.", "The rest of the states lies in shells that aren't named, such as most elements' outer s, or in no orbital, as between the atoms. Most metals' empty p shells aren't projected on, so their neighbours' counts and shares take in part of that weight.", "The d shell of Pu is wide enough to take in part of the neighbours' states, so its weight in the filled states can be too high.", "These states are calculated without spin–orbit coupling, which would split Rb 4p and Te 5p, and could mix or swap the make-up of the band edges.", "The remaining notes are on the crystal's structure and ground state.", "A partly filled 5f shell has several states in r²SCAN, and a calculation can end in one that is up to 0.1 eV per atom above the lowest, with another gap and another ranking of the magnetic orders.", "The ground state's band edges weren't searched for again with spin–orbit coupling, so its gap with that may be too wide. The ground state's two gaps alone don't show whether spin–orbit coupling has inverted the bands.", "With spin–orbit coupling a gap in r²SCAN+rVV10 is usually too narrow, unless the bands are inverted, so it needn't be nearer the real one than the gap without.", "r²SCAN+rVV10 can choose the wrong magnetic order, or give one to a crystal that really has none."], "caution": "The crystal's structure or ground state is in some doubt; see the notes after the results.", "structure": {"cell": {"a": 8.146, "b": 14.274, "c": 8.779, "beta": 108.64}, "sites": [["Rb", "2a", 0, 0, 0], ["Rb", "2d", 0, 0.5, 0.5], ["Rb", "4g", 0, 0.3499, 0], ["Pu", "4h", 0, 0.1684, 0.5], ["Te", "4i", 0.193, 0, 0.7002], ["Te", "8j", 0.2409, 0.1885, 0.2916]], "relaxed_in": "r²SCAN+rVV10", "starting_structure": "a guess, made by putting other elements into another crystal's structure, and relaxing or resizing it with learned potentials"}, "values": {"filled_shells": {"Rb 4p": {"electrons_per_atom": 6.0, "centre_eV": -10.72, "lower_mark_eV": -11.0, "upper_mark_eV": -10.0}, "Pu 6d": {"electrons_per_atom": 2.4, "centre_eV": null, "lower_mark_eV": null, "upper_mark_eV": -0.7}, "Pu 5f": {"electrons_per_atom": 5.2, "centre_eV": -1.18, "lower_mark_eV": -1.7, "upper_mark_eV": -0.2}, "Te 5s": {"electrons_per_atom": 1.7, "centre_eV": -9.57, "lower_mark_eV": -10.5, "upper_mark_eV": -9.1}, "Te 5p": {"electrons_per_atom": 4.6, "centre_eV": -1.12, "lower_mark_eV": -2.2, "upper_mark_eV": -0.3}}, "shares_within_0.3_eV_of_the_valence_band_top_percent": {"Te 5p": 66, "Pu 5f": 29, "Pu 6d": 2, "the rest": 3}, "shares_within_0.3_eV_of_the_conduction_band_bottom_percent": {"Pu 5f": 81, "Te 5p": 15, "Pu 6d": 2, "the rest": 2}, "shares_of_the_highest_filled_state_percent": {"Pu 5f": 50, "Te 5p": 47, "Pu 6d": 1, "the rest": 2}, "shares_of_the_lowest_empty_state_percent": {"Pu 5f": 97, "Te 5p": 2, "the rest": 1}}, "ground_state": {"method": "r²SCAN+rVV10", "program": "our DFT code", "energy_above_hull_meV_per_atom": 62, "magnetic_order": "antiferromagnetic"}, "notes_on_the_results": {"notes": ["Part of Pu 6d lies far down, among the s bands, which pull its lower mark down to −9.7 eV, and can pull its centre too, which comes out at −2.77 eV, so neither is given as a value.", "The highest energy at which Rb 4p holds most of the states is −10.29 eV, with no empty range between that and the next filled states.", "The remaining notes are on the crystal's structure and ground state.", "The ground state's moments on plutonium are the spins alone, without the orbital moments that spin–orbit coupling brings. The real moments on plutonium, and their order, may be quite different, or they may vanish.", "In r²SCAN+rVV10, a gap as narrow as this crystal's is often half the real one, or less."]}, "run_times": {"this_property": ["Our DFT code, r²SCAN+rVV10 single point with density of states (24 atoms, 48 k-points, 256-point k-mesh for the density of states, spin-polarised): 15 min on 16 vCPUs (Intel Xeon)."]}}